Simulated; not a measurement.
{"formula": "LiZrP", "space_group": "I4/mmm", "property": "orbital make-up of the electronic states", "method": {"name": "r²SCAN, with Löwdin's projections of the states", "program": "our DFT code", "known_error": "In our tests on 61 crystals, our DFT code and VASP agreed within 0.05 eV on a centre and 1 point on a share nine times in ten, but another choice of orbitals often changes a share by 10 to 60% of itself, and typically moves a centre by 0.1 eV, or by 0.3 for an early metal's d and 0.7 for a metal's p."}, "notes": ["Our DFT code projects the states on free atoms' orbitals, made orthogonal by Löwdin's method, and our own script averages over energy, so counts and shares are approximate.", "A shell's centre is the mean energy of the middle 80% of its filled states, over all its element's atoms, and its marks are the means around their 10% and 90% points. Its count includes its share of the bonds, so a formally empty shell has one too.", "Energies are from the Fermi level, and states are counted down to −17 eV. A shell may have gaps between its marks, so its centre is a mean and needn't be a level. Weight in a distant band can pull a mark far out, and the centre too.", "Densities of states are of both spins, and are converged to about 5%, except beside narrow peaks and in dips. Those at the Fermi level are averaged over about 0.1 eV, so beside a steep edge they take in its tail.", "The rest of the states lies in shells that aren't named, such as most elements' outer s, or in no orbital, as between the atoms. Most metals' empty p shells aren't projected on, so their neighbours' counts and shares take in part of that weight."], "values": {"filled_shells": {"Zr 4d": {"electrons_per_atom": 3.2, "centre_eV": -2.66, "lower_mark_eV": null, "upper_mark_eV": -0.5}, "P 3p": {"electrons_per_atom": 4.0, "centre_eV": -3.79, "lower_mark_eV": -5.2, "upper_mark_eV": -2.2}}, "states_at_the_fermi_level_per_eV_per_atom": 0.4, "mean_states_per_eV_per_atom_in_ranges_from_the_fermi_level": {"−1.5 to 0 eV": 0.4, "−0.3 to 0 eV": 0.36, "0 to 0.3 eV": 0.35, "0 to 1.5 eV": 0.41}, "shares_at_the_fermi_level_percent": {"Zr 4d": 70, "P 3p": 11, "the rest": 19}, "states_at_the_fermi_level_per_eV_per_atom_of_its_element": {"Zr 4d": 0.85, "P 3p": 0.13}}, "structure": {"cell": {"a": 3.67, "c": 14.254}, "sites": [["Li", "4c", 0, 0.5, 0], ["Zr", "4e", 0, 0, 0.1786], ["P", "4e", 0, 0, 0.3695]], "relaxed_in": "r²SCAN", "starting_structure": "a guess, made by putting other elements into another crystal's structure, and relaxing or resizing it with learned potentials"}, "ground_state": {"method": "r²SCAN", "program": "our DFT code", "energy_above_hull_meV_per_atom": 0, "magnetic_order": "none"}, "notes_on_the_results": {"notes": ["Part of Zr 4d lies far down, among the s bands, which pull its lower mark down to −7.1 eV, so that isn't given as a value.", "Within 1.5 eV of the Fermi level the density of states, per eV and atom and averaged over about 0.1 eV, is highest (0.67) at −1.35 eV. It stays above half of that from −1.63 to −0.98 eV, which reaches beyond those 1.5 eV. Within 1.5 eV of the Fermi level it is lowest (0.29) at +0.25 eV."]}, "run_times": {"this_property": ["Our DFT code, r²SCAN single point with density of states (6 atoms, 10×10×10 k-mesh, 19×19×19 k-mesh for the density of states): 14 s on 16 vCPUs (Intel Xeon)."]}}